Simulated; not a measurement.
{"property": "local vibrational modes of a defect", "host": "fluorite CaF₂", "formula": "CaF2", "defect": "an interstitial H", "symbol": "H_i", "charge": "+1", "space_group_of_the_host": "Fm-3m", "series": ["Local modes of an interstitial atom in fluorite CaF₂", "Local modes of H_i in fluorite CaF₂, by charge", "Local modes of H_i(+1) across hosts"], "method": "Every value is calculated by DFT, and not measured, in the plane-wave PAW program VASP 6.6.1, and is in the meta-GGA r²SCAN unless it's under another method's name. The cell has 72 sites, on the lattice of r²SCAN in our DFT code, with one mean-value k-point, a cutoff of 500 eV and the PAW files Ca_sv_GW, F_GW_new and H_GW. Its charge has a uniform background, and its forces no correction for that. Each run began with a rough one in PBEsol, from neutral atoms, whose mismatch in charge can set off a BRMIX warning there. The form and spin that it starts from were the lowest at this charge in HSE06, in a search of many sites, shapes and spins in our DFT code, on an earlier build, in which this charge is stable for some Fermi levels. That leaves out states whose carrier spreads into the host's bands. Such a search misses a lower form in about 4% of cases. r²SCAN relaxed that start, and moved the light atom (H#1) by ±0.02 Å along three axes. The other force constants began as the perfect supercell's in r²SCAN, with guessed springs for new bonds. Those that a local mode needs were then calculated, by further moves along it, until at least 95% of it lay along calculated moves. That analysis is by our own code. To compare methods, the screened hybrid HSE06 and the GGAs PBEsol and RPBE were each set to relax the defect in that cell, and to move it there along the highest of those modes, up to three (only the highest of a degenerate set), allowing for a small change in their shape. All keep that one lattice. Each method's own would change its values. A stretch's anharmonic levels solve Schrödinger's equation on r²SCAN's curve along that mode alone. That leaves out its coupling to bends, rotation and the neighbours' own motion, which matters most for H between two atoms or in a strong hydrogen bond. There is no dispersion term, spin–orbit coupling, temperature or zero-point expansion of the lattice.", "lab_check": "For modes of H, r²SCAN passed a check against 43 measured lines, mostly stretches, in Si, Ge, III–V and II–VI compounds and oxides. Taking the anharmonic fundamental where one is given, it was 3.3% off on average and 12% at worst, and its changes between defects in one host were 15% off, with the right sign in all 61 that were over 3%. Ten of those stretches have only a harmonic value, which was 5% too high on average. With the same anharmonic shifts, HSE06 was about 4% off (mostly too high), PBEsol 6% (mostly too low) and RPBE 3%. Over both H and heavier atoms, 45 isotope shifts were 4.6% off. Most of the measured lines were read in abstracts, reviews and tables, and no mode in a gap of the host's bands was among them.", "known_error": "In 95 defects in oxides, nitrides and other crystals with wide gaps, a cell of about twice this size changed local modes by 0.5% on average and 2.6% at most, but for one that relaxed otherwise. A 2×2×2 k-mesh changed those of about 120 defects by 0.2% on average and 3% at most. Harder PAW files at 950 eV changed 115 defects' modes by 0.5% on average and 7% at most. Moving every atom changed three defects' by at most 0.2%. A mode near a band's edge can count as local in one cell and not in another, and one can be missed if it's weakly localised, above all in a gap, or if it lies mostly on a displaced neighbour. Under 1,000 cm⁻¹ HSE06's values, which come from its forces, are now and then rough. ", "definitions": "A local mode here lies outside the perfect crystal's phonon bands (over 1% above their top, or in a gap and 2.5% clear of them), and has at least 30% of its kinetic energy on the light atoms and their neighbours. The defect's other atoms may have modes of their own, which are given apart, and only where they were calculated and lie over 2% above the bands. The point group is that of the atoms within about 3 Å of the defect, to 0.05 Å. Modes that it makes degenerate are given as one, at their mean, since the cell's shape and its k-points can split them, and can lower the point group too. Wavenumbers are harmonic unless they're called anharmonic, and are for each element's commonest isotope. Whether a mode shows in infrared absorption or Raman scattering isn't calculated. A light atom's force constants and own wavenumbers are with every other atom held, along its three principal axes, and aren't lines of a spectrum. Its quartiles are those of the wavenumbers among which its kinetic energy along that axis is shared once all atoms move. Inside the host's bands these are rough, since they rest mostly on the perfect crystal's force constants, and are no sharp lines. A small v is a vacancy.", "structure_in_r²SCAN": {"shape": "One H lies between the sites, with 2 F at 1.13 Å.", "point_group": "D2h", "atoms_Å": {"H#1": "0.000 0.000 0.000", "F#2": "0.000 0.004 -1.125", "F#3": "0.000 -0.003 1.126", "Ca#4": "-1.580 -1.580 0.003", "Ca#5": "1.580 1.579 0.001"}, "largest_force_left_eV/Å": 0.007}, "electrons_in_r²SCAN": {"net_spin_μB": 0, "least_gap_within_one_spin_at_the_k_point_eV": 8.41, "energies_of_other_net_spins_above_it_unrelaxed_eV": {"2 μB": 8.42}}, "top_of_the_host's_phonon_bands_in_r²SCAN": "440 cm⁻¹, from the force constants of a perfect cell of 120 sites. Those lack the long-range field of the longest longitudinal optical waves, which may lie higher, or in a gap. Without that field a gap among the optical bands can also close, and a mode in it then isn't listed.", "local_modes": [{"r²SCAN_wavenumber_cm⁻¹": 1683, "degeneracy": 1, "lies": "283% above the host's phonon bands", "motion": "H#1 moves to and fro between F#2 and F#3, lengthening one distance as it shortens the other: an asymmetric stretch.", "shares_of_its_kinetic_energy": {"H#1": 0.96}, "moves_for_a_longest_of_1": {"H#1": "-0.02 -0.03 1.00"}, "changes_of_bonds_with_those_moves": {"H#1–F#2": 1.03, "H#1–F#3": -1.03}, "direction_of_H#1's_move": "2° from a ⟨100⟩ direction", "isotopes_in_r²SCAN": [{"change": "D in place of H at H#1", "wavenumber_cm⁻¹": 1216, "shift_cm⁻¹": -467.1, "ratio_of_H's_to_D's": 1.384}], "anharmonic_in_r²SCAN": {"fundamental_cm⁻¹": "not given, as the stretch pulls on the neighbours too hard for one coordinate to describe it, which makes its harmonic value rough too", "change_in_F#2–H#1_in_Å_and_energy_in_eV": ["-0.362 1.943", "-0.181 0.232", "0.000 0.000", "0.181 0.230", "0.362 1.926"]}, "by_method_cm⁻¹": {"r²SCAN": 1683, "HSE06": 1697, "PBEsol": 1823, "RPBE": 1717}, "methods'_range_as_%_of_their_mean": 8.1}, {"r²SCAN_wavenumber_cm⁻¹": 1634, "degeneracy": 1, "lies": "272% above the host's phonon bands", "motion": "H#1 moves across its bonds to F#2 and F#3: a bend, or wag.", "shares_of_its_kinetic_energy": {"H#1": 0.99}, "moves_for_a_longest_of_1": {"H#1": "-0.70 -0.71 -0.03"}, "changes_of_bonds_with_those_moves": {"H#1–Ca#5": 1.01, "H#1–Ca#4": -1.01}, "direction_of_H#1's_move": "2° from a ⟨110⟩ direction", "isotopes_in_r²SCAN": [{"change": "D in place of H at H#1", "wavenumber_cm⁻¹": 1162, "shift_cm⁻¹": -471.2, "ratio_of_H's_to_D's": 1.405}], "by_method_cm⁻¹": {"r²SCAN": 1634, "HSE06": 1654, "PBEsol": 1577, "RPBE": 1608}, "methods'_range_as_%_of_their_mean": 4.7}, {"r²SCAN_wavenumber_cm⁻¹": 1011, "degeneracy": 1, "lies": "130% above the host's phonon bands", "motion": "H#1 moves across its bonds to F#2 and F#3: a bend, or wag.", "shares_of_its_kinetic_energy": {"H#1": 0.94, "F#2": 0.03, "F#3": 0.03}, "moves_for_a_longest_of_1": {"H#1": "-0.71 0.70 0.00"}, "direction_of_H#1's_move": "0° from a ⟨110⟩ direction", "isotopes_in_r²SCAN": [{"change": "D in place of H at H#1", "wavenumber_cm⁻¹": 738, "shift_cm⁻¹": -273.0, "ratio_of_H's_to_D's": 1.37}], "by_method_cm⁻¹": {"r²SCAN": 1011, "HSE06": 1067, "PBEsol": 990, "RPBE": 1016}, "methods'_range_as_%_of_their_mean": 7.5}], "light_atoms_in_r²SCAN": [{"atom": "H#1", "neighbours_Å": {"F#2": 1.125, "F#3": 1.126, "Ca#5": 2.234, "Ca#4": 2.234}, "nearest_N_O_or_F_that_it_faces": "F#3, at 1.13 Å from it and 2.25 Å from F#2, with an angle of 180° at the H", "principal_axes": [{"axis": "-0.05 -0.06 1.00", "force_constant_eV/Å²": 10.1, "own_wavenumber_cm⁻¹": 1647, "quartiles_cm⁻¹": [1680, 1680, 1680]}, {"axis": "0.70 0.71 0.08", "force_constant_eV/Å²": 9.78, "own_wavenumber_cm⁻¹": 1624, "quartiles_cm⁻¹": [1630, 1630, 1630]}, {"axis": "0.71 -0.70 0.00", "force_constant_eV/Å²": 3.56, "own_wavenumber_cm⁻¹": 980, "quartiles_cm⁻¹": [1010, 1010, 1010]}], "harmonic_zero_point_energy_saved_by_D_meV": 76}], "bonds_by_method_Å": {"mean from H#1 to F#2 and F#3": {"r²SCAN": 1.125, "HSE06": 1.118, "PBEsol": 1.132, "RPBE": 1.131}, "H#1···F#3": {"r²SCAN": 1.126, "HSE06": 1.119, "PBEsol": 1.133, "RPBE": 1.132}}, "host_crystal": {"primitive_cell_Å": ["2.7193 -2.7193 0.0000", "-2.7193 0.0000 -2.7193", "2.7193 2.7193 0.0000"], "supercell_matrices": {"72 sites": [[-2, -3, 0], [-2, -3, -3], [2, -1, 1]]}}, "run_times": ["r²SCAN relaxation, force constants and local modes, in VASP, in the small cell (73 atoms): 2,086 s on 16 vCPUs (AMD EPYC).", "HSE06 relaxation and displacements, in VASP, in the small cell (73 atoms): 1,640 s on 32 vCPUs (AMD EPYC).", "PBEsol relaxation and displacements, in VASP, in the small cell (73 atoms): 386 s on 16 vCPUs (AMD EPYC).", "RPBE relaxation and displacements, in VASP, in the small cell (73 atoms): 300 s on 16 vCPUs (AMD EPYC).", "r²SCAN single point at another spin, in VASP, in the small cell (73 atoms): 197 s on 16 vCPUs (AMD EPYC)."]}